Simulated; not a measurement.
{"series": "Ag clusters on bare WC(0001), ending in W", "what_changes": "the number of atoms", "about": "These values are gathered from the members' own records, and the series may have further members that aren't given here. A pair of members is compared in the methods that have both. The methods disagree on it if two put it in opposite orders, each by more than any stated margin, and it's otherwise too close to tell if one is within that margin. Signs are counted likewise. A percentage is null where the mean size is within the margin. Agreement between methods doesn't show that they're right.", "quantities": [{"quantity": "binding of the last atom, against a lone adatom, in eV", "methods_and_checks": ["Slab DFT in our DFT code, on the lowest flat and heaped clusters that a search with learned potentials and DFT found. Each semilocal method relaxed those, and any hybrid's or VASP's values are single points. A positive binding is a gain. One that breaks or much stretches a bond of the slab counts as reacted, and is used only where no other was found, or where most clusters react. A cluster is heaped if an atom sits on top of others, or stands over 1.2 Å above one and clearly further from the slab, so an upright one counts. Any other is called flat, and can be tilted, puckered or even three-dimensional. Either may be a saddle. This method missed our own marks against measurements. In r²SCAN+rVV10, dimers' binding on metals had a median error of 47% (0.09 eV; always guessing the measured median gives 34%), too strong in 6 of 14, with the right sign in 10 of 11 changes over 0.1 eV. Lone atoms' binding, nearly all on metals, had a median error of 26% (0.53 eV; always guessing the measured median gives 15%), too strong in 21 of 26, with the right sign in 48 of 62 changes over 0.1 eV. Whether the flat cluster of six is the lower gave the observed wetting in 50 of 59 pairs, and wrongly said 'wets' in 9 and 'does not wet' in 0, while guessing that metals alone are wetted gets 50. No nitride, silica or passivated face was among these. The search can miss a form's lowest cluster, and the slab, its mesh or a sheet's cell can be too small. A search of twice the effort from another seed, on 25 random pairs whose surface mostly stays intact, ended over 0.1 eV lower for 8 of 129 structures and as much higher for 1 (by at most 1.2 eV, or 11% of that one's binding against free atoms). It found 6 forms that the first hadn't, and missed 3. With a denser mesh (and a metal one layer thicker) or a wider sheet, the binding per atom of 12 clusters of four against free atoms moved by at most 0.09 eV (2%). Heaped less flat moved by at most 0.11 eV (10% of its mean size), but for one case whose new search missed the lowest heap, by 2.0 eV."], "members": [{"member": "2 atoms", "r²SCAN+rVV10": -0.13, "RPBE": -0.14, "PBEsol": -0.03}, {"member": "3 atoms", "r²SCAN+rVV10": 0.09, "RPBE": 0.04, "PBEsol": 0.21}, {"member": "4 atoms", "note": "Its own record lists doubts.", "r²SCAN+rVV10": 0.12, "RPBE": 0.0, "PBEsol": 0.2}, {"member": "5 atoms", "note": "Its own record lists doubts.", "r²SCAN+rVV10": 0.12, "RPBE": 0.04, "PBEsol": 0.24}, {"member": "6 atoms", "note": "Its own record lists doubts.", "r²SCAN+rVV10": 0.15, "RPBE": 0.01, "PBEsol": 0.23}], "agreement": {"margin": 0.05, "all methods": {"on_each_member's_sign": {"agree": 0, "disagree": 0, "too_close_to_tell": 5}, "on_each_pair's_order": {"agree": 4, "disagree": 0, "too_close_to_tell": 6}}, "RPBE against r²SCAN+rVV10": {"on_each_member's_sign": {"agree": 1, "disagree": 0, "too_close_to_tell": 4}, "on_each_pair's_order": {"agree": 4, "disagree": 0, "too_close_to_tell": 6}, "mean_difference": -0.08, "mean_absolute_difference_as_percent_of_the_mean_size": 65.6, "mean_absolute_difference_in_changes_between_members_as_percent_of_their_mean_size": 55.9}, "PBEsol against r²SCAN+rVV10": {"on_each_member's_sign": {"agree": 4, "disagree": 0, "too_close_to_tell": 1}, "on_each_pair's_order": {"agree": 4, "disagree": 0, "too_close_to_tell": 6}, "mean_difference": 0.1, "mean_absolute_difference_as_percent_of_the_mean_size": 82.0, "mean_absolute_difference_in_changes_between_members_as_percent_of_their_mean_size": 20.3}}}, {"quantity": "energy per atom over the bulk metal, in eV", "methods_and_checks": ["Slab DFT in our DFT code, on the lowest flat and heaped clusters that a search with learned potentials and DFT found. Each semilocal method relaxed those, and any hybrid's or VASP's values are single points. A positive binding is a gain. One that breaks or much stretches a bond of the slab counts as reacted, and is used only where no other was found, or where most clusters react. A cluster is heaped if an atom sits on top of others, or stands over 1.2 Å above one and clearly further from the slab, so an upright one counts. Any other is called flat, and can be tilted, puckered or even three-dimensional. Either may be a saddle. This method missed our own marks against measurements. In r²SCAN+rVV10, dimers' binding on metals had a median error of 47% (0.09 eV; always guessing the measured median gives 34%), too strong in 6 of 14, with the right sign in 10 of 11 changes over 0.1 eV. Lone atoms' binding, nearly all on metals, had a median error of 26% (0.53 eV; always guessing the measured median gives 15%), too strong in 21 of 26, with the right sign in 48 of 62 changes over 0.1 eV. Whether the flat cluster of six is the lower gave the observed wetting in 50 of 59 pairs, and wrongly said 'wets' in 9 and 'does not wet' in 0, while guessing that metals alone are wetted gets 50. No nitride, silica or passivated face was among these. The search can miss a form's lowest cluster, and the slab, its mesh or a sheet's cell can be too small. A search of twice the effort from another seed, on 25 random pairs whose surface mostly stays intact, ended over 0.1 eV lower for 8 of 129 structures and as much higher for 1 (by at most 1.2 eV, or 11% of that one's binding against free atoms). It found 6 forms that the first hadn't, and missed 3. With a denser mesh (and a metal one layer thicker) or a wider sheet, the binding per atom of 12 clusters of four against free atoms moved by at most 0.09 eV (2%). Heaped less flat moved by at most 0.11 eV (10% of its mean size), but for one case whose new search missed the lowest heap, by 2.0 eV."], "members": [{"member": "2 atoms", "r²SCAN+rVV10": 0.13, "RPBE": -0.09, "PBEsol": 0.08}, {"member": "3 atoms", "r²SCAN+rVV10": 0.07, "RPBE": -0.13, "PBEsol": 0.0}, {"member": "4 atoms", "note": "Its own record lists doubts.", "r²SCAN+rVV10": 0.04, "RPBE": -0.14, "PBEsol": -0.03}, {"member": "5 atoms", "note": "Its own record lists doubts.", "r²SCAN+rVV10": 0.02, "RPBE": -0.15, "PBEsol": -0.06}, {"member": "6 atoms", "note": "Its own record lists doubts.", "r²SCAN+rVV10": 0.0, "RPBE": -0.15, "PBEsol": -0.08}], "agreement": {"margin": 0.04, "all methods": {"on_each_member's_sign": {"agree": 0, "disagree": 2, "too_close_to_tell": 3}, "on_each_pair's_order": {"agree": 3, "disagree": 0, "too_close_to_tell": 7}}, "RPBE against r²SCAN+rVV10": {"on_each_member's_sign": {"agree": 0, "disagree": 2, "too_close_to_tell": 3}, "on_each_pair's_order": {"agree": 3, "disagree": 0, "too_close_to_tell": 7}, "mean_difference": -0.184, "mean_absolute_difference_as_percent_of_the_mean_size": 353.8, "mean_absolute_difference_in_changes_between_members_as_percent_of_their_mean_size": 54.8}, "PBEsol against r²SCAN+rVV10": {"on_each_member's_sign": {"agree": 1, "disagree": 0, "too_close_to_tell": 4}, "on_each_pair's_order": {"agree": 6, "disagree": 0, "too_close_to_tell": 4}, "mean_difference": -0.07, "mean_absolute_difference_as_percent_of_the_mean_size": 134.6, "mean_absolute_difference_in_changes_between_members_as_percent_of_their_mean_size": 22.6}}}, {"quantity": "heaped less flat, for the whole cluster (positive if flat is lower), in eV", "methods_and_checks": ["Slab DFT in our DFT code, on the lowest flat and heaped clusters that a search with learned potentials and DFT found. Each semilocal method relaxed those, and any hybrid's or VASP's values are single points. A positive binding is a gain. One that breaks or much stretches a bond of the slab counts as reacted, and is used only where no other was found, or where most clusters react. A cluster is heaped if an atom sits on top of others, or stands over 1.2 Å above one and clearly further from the slab, so an upright one counts. Any other is called flat, and can be tilted, puckered or even three-dimensional. Either may be a saddle. This method missed our own marks against measurements. In r²SCAN+rVV10, dimers' binding on metals had a median error of 47% (0.09 eV; always guessing the measured median gives 34%), too strong in 6 of 14, with the right sign in 10 of 11 changes over 0.1 eV. Lone atoms' binding, nearly all on metals, had a median error of 26% (0.53 eV; always guessing the measured median gives 15%), too strong in 21 of 26, with the right sign in 48 of 62 changes over 0.1 eV. Whether the flat cluster of six is the lower gave the observed wetting in 50 of 59 pairs, and wrongly said 'wets' in 9 and 'does not wet' in 0, while guessing that metals alone are wetted gets 50. No nitride, silica or passivated face was among these. The search can miss a form's lowest cluster, and the slab, its mesh or a sheet's cell can be too small. A search of twice the effort from another seed, on 25 random pairs whose surface mostly stays intact, ended over 0.1 eV lower for 8 of 129 structures and as much higher for 1 (by at most 1.2 eV, or 11% of that one's binding against free atoms). It found 6 forms that the first hadn't, and missed 3. With a denser mesh (and a metal one layer thicker) or a wider sheet, the binding per atom of 12 clusters of four against free atoms moved by at most 0.09 eV (2%). Heaped less flat moved by at most 0.11 eV (10% of its mean size), but for one case whose new search missed the lowest heap, by 2.0 eV."], "members": [{"member": "3 atoms", "r²SCAN+rVV10": 1.04, "RPBE": 0.58, "PBEsol": 1.05}, {"member": "4 atoms", "note": "Its own record lists doubts.", "r²SCAN+rVV10": 0.62, "RPBE": 0.28, "PBEsol": 0.67}, {"member": "5 atoms", "note": "Its own record lists doubts.", "r²SCAN+rVV10": 0.66, "RPBE": 0.37, "PBEsol": 0.71}, {"member": "6 atoms", "note": "Its own record lists doubts.", "r²SCAN+rVV10": 0.54, "RPBE": 0.27, "PBEsol": 0.61}], "agreement": {"margin": 0.05, "all methods": {"on_each_member's_sign": {"agree": 4, "disagree": 0}, "on_each_pair's_order": {"agree": 4, "disagree": 0, "too_close_to_tell": 2}}, "RPBE against r²SCAN+rVV10": {"on_each_member's_sign": {"agree": 4, "disagree": 0}, "on_each_pair's_order": {"agree": 4, "disagree": 0, "too_close_to_tell": 2}, "mean_difference": -0.34, "mean_absolute_difference_as_percent_of_the_mean_size": 47.6, "mean_absolute_difference_in_changes_between_members_as_percent_of_their_mean_size": 40.3}, "PBEsol against r²SCAN+rVV10": {"on_each_member's_sign": {"agree": 4, "disagree": 0}, "on_each_pair's_order": {"agree": 5, "disagree": 0, "too_close_to_tell": 1}, "mean_difference": 0.045, "mean_absolute_difference_as_percent_of_the_mean_size": 6.3, "mean_absolute_difference_in_changes_between_members_as_percent_of_their_mean_size": 11.7}}}]}